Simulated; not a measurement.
{"formula": "V2Mn12P7", "space_group": "P-6", "property": "orbital make-up of the electronic states", "method": {"name": "r²SCAN, with Löwdin's projections of the states", "program": "our DFT code", "known_error": "In our tests on 61 crystals, our DFT code and VASP agreed within 0.05 eV on a centre and 1 point on a share nine times in ten, but another choice of orbitals often changes a share by 10 to 60% of itself, and typically moves a centre by 0.1 eV, or by 0.3 for an early metal's d and 0.7 for a metal's p."}, "notes": ["Our DFT code projects the states on free atoms' orbitals, made orthogonal by Löwdin's method, and our own script averages over energy, so counts and shares are approximate.", "A shell's centre is the mean energy of the middle 80% of its filled states, over all its element's atoms, and its marks are the means around their 10% and 90% points. Its count includes its share of the bonds, so a formally empty shell has one too.", "Energies are from the Fermi level, and states are counted down to −12 eV, or −17 for V 3d and P 3p. A shell may have gaps between its marks, so its centre is a mean and needn't be a level. Weight in a distant band can pull a mark far out, and the centre too.", "Densities of states are of both spins, and are converged to about 5%, except beside narrow peaks and in dips. Those at the Fermi level are averaged over about 0.1 eV, so beside a steep edge they take in its tail.", "The rest of the states lies in shells that aren't named, such as most elements' outer s, or in no orbital, as between the atoms. Most metals' empty p shells aren't projected on, so their neighbours' counts and shares take in part of that weight.", "The remaining notes are on the crystal's structure and ground state.", "r²SCAN can give a metal moments that are too large, or that the real one lacks, and can choose the wrong order.", "r²SCAN's large moments on Mn made several metals' volumes over 5% too large in our tests."], "structure": {"cell": {"a": 9.23, "c": 3.568}, "sites": [["V", "1a", 0, 0, 0], ["V", "1d", "1/3", "2/3", 0.5], ["Mn", "3j", 0.0968, 0.382, 0], ["Mn", "3j", 0.382, 0.2215, 0], ["Mn", "3k", 0.0597, 0.7683, 0.5], ["Mn", "3k", 0.5377, 0.1094, 0.5], ["P", "1e", "2/3", "1/3", 0], ["P", "3j", 0.0971, 0.6238, 0], ["P", "3k", 0.2407, 0.046, 0.5]], "relaxed_in": "r²SCAN", "starting_structure": "a guess, made by putting other elements into a known structure and scaling its cell"}, "values": {"filled_shells": {"V 3d": {"electrons_per_atom": 3.9, "centre_eV": -1.79, "lower_mark_eV": -5.1, "upper_mark_eV": -0.4}, "Mn 3d": {"electrons_per_atom": 5.8, "centre_eV": -2.75, "lower_mark_eV": -5.4, "upper_mark_eV": -0.9}, "P 3p": {"electrons_per_atom": 3.9, "centre_eV": -5.32, "lower_mark_eV": -7.2, "upper_mark_eV": -2.4}}, "states_at_the_fermi_level_per_eV_per_atom": 0.33, "mean_states_per_eV_per_atom_in_ranges_from_the_fermi_level": {"−1.5 to 0 eV": 0.7, "−0.3 to 0 eV": 0.37, "0 to 0.3 eV": 0.54, "0 to 1.5 eV": 0.84}, "shares_at_the_fermi_level_percent": {"Mn 3d": 66, "V 3d": 21, "P 3p": 6, "the rest": 7}, "states_at_the_fermi_level_per_eV_per_atom_of_its_element": {"V 3d": 0.72, "Mn 3d": 0.38, "P 3p": 0.057}}, "ground_state": {"method": "r²SCAN", "program": "our DFT code", "energy_above_hull_meV_per_atom": 77, "magnetic_order": "ferrimagnetic"}, "notes_on_the_results": {"notes": ["Within 1.5 eV of the Fermi level the density of states, per eV and atom and averaged over about 0.1 eV, is highest (1.07) at +0.50 eV. Within 1.5 eV of the Fermi level it is lowest (0.33) at the Fermi level."]}, "run_times": {"this_property": ["Our DFT code, r²SCAN single point with density of states (21 atoms, 250 k-points, 1,458-point k-mesh for the density of states, spin-polarised): 4.6 min on 16 vCPUs (Intel Xeon)."]}}